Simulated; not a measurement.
{"formula": "ScHf2Ni3", "space_group": "P4/mmm", "property": "plasma frequency and Fermi velocity", "method": {"name": "r²SCAN", "program": "The DFT code and BoltzTraP2 26.3.1", "known_error": "In our tests on 28 metals, its plasma frequencies missed the measured ones by 13% in the median and were mostly too high, most of all in the magnets Fe and FeSn, at 1.7 and 2.6 times the measured."}, "notes": ["BoltzTraP2 interpolated the bands from 510 irreducible k-points. The sums over the Fermi surface are at 300 K, without spin–orbit coupling. The plasma frequency is Drude's, unscreened. All electrons are taken to have one mean free path λ, which isn't calculated. Correlations that make electrons heavier are left out."], "values": {"plasma_frequency_eV": 4.75, "rms_fermi_velocity_1e5_m_per_s": 4.62, "resistivity_times_mean_free_path_1e-16_ohm_m2": 10.7, "lowest_plasma_frequency_eV": 2.86, "highest_plasma_frequency_eV": 5.45, "resistivity_times_mean_free_path_along_best_axis_1e-16_ohm_m2": 8.28, "resistivity_times_mean_free_path_along_worst_axis_1e-16_ohm_m2": 25.2}, "structure": {"cell": {"a": 3.168, "c": 9.524}, "sites": [["Sc", "1a", 0, 0, 0], ["Hf", "2g", 0, 0, 0.3328], ["Ni", "1d", 0.5, 0.5, 0.5], ["Ni", "2h", 0.5, 0.5, 0.1858]], "relaxed_in": "r²SCAN", "starting_structure": "a guess, made by putting other elements into a known structure and scaling its cell"}, "ground_state": {"method": "r²SCAN", "program": "dft", "energy_above_hull_meV_per_atom": 62, "magnetic_order": "none"}, "notes_on_the_results": {"notes": ["The plasma frequency is 5.45 eV in the ab plane and 2.86 along c, with a root mean square of 4.75. On their own k-mesh, these sums have 0.64 states per eV and atom at the Fermi level.", "The resistivity times λ is 8.28 × 10⁻¹⁶ Ω m² in the ab plane and 25.2 along c, with a harmonic mean of 10.7."]}, "run_times": {"this_property": ["r²SCAN single point with band energies, 4 runs (6 atoms, 432 k-points): from 15 s (bands at 84 k-points) to 28 s (bands at 320 k-points) on 4 vCPUs (AMD EPYC), summing to 90 s.", "r²SCAN single point with band energies (6 atoms, 432 k-points, bands at 510 k-points): 9 s on 16 vCPUs (AMD EPYC).", "BoltzTraP2, band interpolation and Boltzmann transport, 3 runs (6 atoms, 6 bands): from 6 s (84 irreducible k-points) to 7 s (510 irreducible k-points) on 4 vCPUs (AMD EPYC), summing to 20 s.", "Together these used 9.7 vCPU-minutes."]}}